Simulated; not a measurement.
{"material": "Pm-3m TiRe(111) on P4/nmm WO₃(001)", "family": "metals on semiconductors and insulators", "design": {"substrate": "WO3", "film": "TiRe", "fit": 1}, "method": "One abrupt interface between two stoichiometric slabs in vacuum, at 0 K, with the film strained to the substrate. Indices are on the axes of each space group's standard setting. Each crystal was relaxed beforehand in r²SCAN+rVV10 in VASP. The learned potential PET-MAD ranked its faces and endings, and with D3 chose the arrangement, and but for magnetic metals and some other magnets set the film's thinning and inner displacements and each slab's far face, which DFT holds as they are. r²SCAN+rVV10 in our DFT code (PAW, 480 eV, dipole correction) relaxed up to 6 Å on each side of the interface, and the same atoms of each slab alone, for up to three pairs of endings. The values are those of the pair with the highest work of separation less the cost of its two cuts, which is the potential's less what the bare slabs gain in DFT. Band edges are those of the unstrained bulk crystals in HSE06, plus any spin–orbit shift from r²SCAN in VASP, lined up by the atoms' potentials in each slab's middle, and followed to the interface along any field there.", "check_against_measurements": {"summary": "The barriers were compared with published measurements on 249 pairs, whatever face was measured and with a pair's two barriers related by its measured gap, and were 0.45 eV off for electrons and 0.53 for holes (root mean square), with the largest misses on wide gaps. Their differences between two substrates under one metal beat predicting none, though for electrons only narrowly without the gaps of over 5 eV, but those between two metals on one substrate didn't: they were 0.44 eV off against 0.38, though 70% of those measured at 0.2 eV or more had the right sign. The works were compared with those of 62 pairs, mostly from liquid drops on ceramics or glass and then raised by 28% (the median by which the solid metals' calculated surface energies exceed their liquids' measured surface tensions), and were 0.76 J/m² too high on average, most of all on nitrides, SiC and diamond, and their differences were worse than predicting none (1.04 against 0.54 J/m²). The dipole is unchecked. Where two metals' barriers were calculated to differ by 0.65 eV or more, the measured difference was typically a third of that, so a ranking of metals is the calculation's, and may not hold in real contacts. The 25 electron barriers that were calculated at 0.6 eV or less, with 1.5 eV or more for holes, were 0.5 eV too low on average. About a fifth of the library was added after this comparison: most of its magnets, ordered alloys and semimetals, every crystal of over 24 atoms, and those with Pr, Nd or a noble gas. Eleven electron barriers with those metals, seven of them Cr's, were then 0.77 eV off, or 0.43 without Cr on BN, which was 2.2 eV too low. Three more were stopped unfinished.", "properties": {"electron barrier": {"bar": "missed, with an error in a change of substrate of 0.63 eV, against a bar of 0.40 and 1.31 for predicting no change", "least_change_taken_as_resolved": "0.65 eV"}, "hole barrier": {"bar": "missed, with an error in a change of substrate of 0.80 eV, against a bar of 0.40 and 1.71 for predicting no change", "least_change_taken_as_resolved": "0.8 eV"}}, "failed": {"a barrier's change between two metals on one substrate": "an error of 0.44 eV, against a bar of 0.40 and 0.38 for predicting no change", "work of separation": "an error in a change of 1.04 J/m², against a bar of 0.45 and 0.54 for predicting no change"}}, "known_limit": "Against measurements of liquid metals on crystals with a gap, this method's works of separation did worse than predicting no change. They are those of ideal, clean faces, and can be many times the measured ones, above all on diamond, SiC and nitrides.", "warnings": ["Nothing tests how far the two crystals would react in time, or whether this interface could be grown. Other faces, endings or oxygen contents can give very different values."], "caution": "Some of these results are doubtful; see the notes after them.", "substrate": {"formula": "WO3", "space_group": "P4/nmm", "lattice_lengths_A": [5.302, 5.302, 3.92], "face": "(001)", "cells_in_the_ending": 1, "outer_planes_before_relaxing": "O, WO₄ at 2.0 Å, W at 2.3 Å (the cut goes through a plane of O₂, and leaves it partly filled, with O)", "on_the_relaxed_bare_face": "each element's outermost atom lies at a depth of 0.0 Å for O and 1.7 Å for W", "hse06_gap_eV": 1.66, "r2scan_rvv10_gap_without_spin_orbit_coupling_eV": 0.94, "spin_orbit_coupling_included": true, "bare_ionisation_energy_eV": 8.54, "bare_electron_affinity_eV": 6.88}, "film": {"formula": "TiRe", "space_group": "Pm-3m", "lattice_lengths_A": [3.097, 3.097, 3.097], "face": "(111)", "cells_in_the_ending": 1, "outer_planes_before_relaxing": "Ti, Re at 0.9 Å, Ti at 1.8 Å, Re at 2.7 Å", "on_the_relaxed_bare_face": "each element's outermost atom lies at a depth of 0.0 Å for Ti and 0.8 Å for Re", "note": "The lattice lengths are the unstrained crystal's, and the bare levels the strained film's.", "bare_work_function_eV": 3.8}, "fit": "5 cells of TiRe(111) on 3 of WO₃(001), with [1-21] along [110], in 84.3 Å² and 214 atoms; the film is strained by +2.7% and −1.1% in the plane and −0.6% along its normal", "values": {"electron_barrier_eV": -0.76, "hole_barrier_eV": 2.43, "work_of_separation_J_per_m2": 2.67, "shortest_distance_across_A": 2.01, "interface_dipole_eV": -2.31}, "standard_errors": {"electron_barrier_eV": 0.76, "hole_barrier_eV": 0.76, "interface_dipole_eV": 0.76}, "definitions": {"electron_barrier_eV": "The substrate's conduction edge less the Fermi level.", "hole_barrier_eV": "The Fermi level less the substrate's valence edge.", "work_of_separation_J_per_m2": "The energy to part the interface into two relaxed slabs, with the film still strained.", "shortest_distance_across_A": "The shortest distance between an atom of the substrate and one of the film.", "interface_dipole_eV": "How far joining raises the film's levels against the substrate's, from where a common vacuum level puts them.", "standard_errors": "Rough allowances for tied endings, a field in a slab, charge in r²SCAN's bands or a semimetal's gap on the k-mesh. They aren't statistical, and leave out the method's own error."}, "search": ["the learned potential PET-MAD, with D3's dispersion, relaxed 32 placings of 2 pairs of endings, and has a work of separation of 3.22 J/m² for this one", "WO₃ ends, before relaxing and in one cell of its face, in O, WO₄ at 2.0 Å, W at 2.3 Å (the cut goes through a plane of O₂, and leaves it partly filled, with O)", "TiRe ends, before relaxing and in one cell of its face, in Ti, Re at 0.9 Å, Ti at 1.8 Å, Re at 2.7 Å"], "other_endings": ["in the same DFT with TiRe ending in Re, Ti at 0.9 Å, Re at 1.8 Å, Ti at 2.7 Å, which ranks 0.27 J/m² behind: electron barrier −0.84 eV, hole barrier 2.51 eV, dipole −1.62 eV and work of separation 2.37 J/m², with a bare work function of 4.42 eV for TiRe and Ti–O nearest across (its joined cell's furthest atom, of Ti, moved 1.67 Å; less sure, for charge in r²SCAN's own bands, a negative barrier and a rearranged joined cell)"], "bonding": "shortest distance across 2.01 Å (Ti–O, the film's atom first); contacts within 1.17 times their covalent radii and 0.7 Å of both atoms' shortest: Ti–O 22.5 per nm² at 2.01–2.48 Å, Re–O 4.7 per nm² at 2.03–2.36 Å, Re–W 1.2 per nm² at 3.27 Å", "structure": {"cell_A": [[5.302, 5.302, 0.0], [-10.605, 5.302, 0.0], [0.0, 0.0, 48.0]], "symbols": "O W O O O O W O O W O O O O W O O W O O O O W O O W O O O O W O O W O O O O W O O W O O O O W O O W O O O O W O O W O O O O W O O W O O O O W O O W O O O O W O O W O O O O W O O W O O O O W O O W O O O O W O O W O O O O W O O W O O O O W O O W O O O O W O O W O O O O W O O W O O O O W O Re Ti Re Ti Re Ti Re Ti Re Ti Re Ti Re Ti Re Ti Re Ti Re Ti Re Ti Re Ti Re Ti Re Ti Re Ti Re Ti Re Ti Re Ti Re Ti Re Ti Re Ti Re Ti Re Ti Re Ti Re Ti Re Ti Re Ti Re Ti Re Ti Re Ti Re Ti Re Ti Re Ti Re Ti Re Ti", "substrate_atoms": 144, "positions_from_the_learned_potential_A": [[-5.3, 7.95, 6.51], [-5.3, 7.96, 8.2], [-1.35, 6.6, 8.47], [-3.95, 6.6, 8.47], [-3.96, 9.31, 8.46], [-6.66, 4.0, 8.46], [-2.65, 5.3, 8.89], [-5.31, 7.96, 10.52], [-2.65, 5.3, 10.6], [-5.3, 7.95, 12.27], [-1.33, 6.63, 12.53], [-3.98, 6.63, 12.53], [-3.98, 9.28, 12.53], [-6.63, 3.98, 12.53], [-2.65, 5.3, 12.79], [-5.3, 7.95, 14.44], [-2.65, 5.3, 14.54], [-5.3, 7.95, 16.19], [-1.33, 6.63, 16.45], [-3.98, 6.63, 16.45], [-3.98, 9.28, 16.45], [-6.63, 3.98, 16.45], [-2.65, 5.3, 16.71], [-5.3, 7.95, 18.36], [-2.65, 5.3, 18.46], [-5.3, 7.95, 20.11], [-1.33, 6.63, 20.37], [-3.98, 6.63, 20.37], [-3.98, 9.28, 20.37], [-6.63, 3.98, 20.37], [-2.65, 5.3, 20.63], [-5.3, 7.95, 22.28], [-2.65, 5.3, 22.38], [-5.3, 7.95, 24.03], [-1.33, 6.63, 24.29], [-3.98, 6.63, 24.29], [-3.98, 9.28, 24.29], [-6.63, 3.98, 24.29], [-2.66, 5.3, 24.31], [-5.09, 7.77, 26.32], [-2.74, 5.3, 26.26], [-5.24, 7.93, 28.04], [-1.1, 6.37, 28.18], [-3.61, 6.91, 28.57], [-4.3, 9.56, 28.48], [-6.88, 3.62, 28.66], [-2.6, 5.27, 28.04], [-2.37, 5.2, 30.17], [-0.0, 2.65, 6.51], [0.01, 2.65, 8.2], [-6.66, 6.6, 8.47], [-9.25, 6.6, 8.47], [1.35, 4.01, 8.46], [3.94, 4.0, 8.46], [-7.95, 5.3, 8.89], [-0.0, 2.66, 10.52], [-7.95, 5.3, 10.6], [0.0, 2.65, 12.27], [-6.63, 6.63, 12.53], [1.33, 1.33, 12.53], [1.33, 3.98, 12.53], [-6.63, 9.28, 12.53], [-7.95, 5.3, 12.79], [0.0, 2.65, 14.44], [-7.95, 5.3, 14.54], [0.0, 2.65, 16.19], [-6.63, 6.63, 16.45], [1.33, 1.33, 16.45], [1.33, 3.98, 16.45], [-6.63, 9.28, 16.45], [-7.95, 5.3, 16.71], [0.0, 2.65, 18.36], [-7.95, 5.3, 18.46], [0.0, 2.65, 20.11], [-6.63, 6.63, 20.37], [1.33, 1.33, 20.37], [1.33, 3.98, 20.37], [-6.63, 9.28, 20.37], [-7.95, 5.3, 20.63], [0.0, 2.65, 22.28], [-7.95, 5.3, 22.38], [0.0, 2.65, 24.03], [-6.63, 6.63, 24.29], [1.33, 1.33, 24.29], [1.33, 3.98, 24.29], [-6.63, 9.28, 24.29], [-7.95, 5.29, 24.34], [-0.07, 2.83, 26.32], [-7.87, 5.15, 26.32], [0.02, 2.61, 28.05], [-6.32, 6.31, 28.41], [-9.03, 6.84, 27.99], [1.1, 4.24, 28.42], [-6.82, 9.01, 27.9], [-7.97, 5.31, 28.1], [-8.35, 5.77, 30.15], [-0.0, 7.95, 6.51], [-5.3, 2.65, 8.2], [-1.35, 1.3, 8.47], [1.35, 6.6, 8.47], [-3.96, 4.01, 8.46], [-1.36, 4.0, 8.46], [2.66, 5.3, 8.89], [-5.31, 2.66, 10.52], [2.65, 5.3, 10.6], [-0.0, 7.95, 12.27], [-1.33, 1.33, 12.53], [1.33, 6.63, 12.53], [-3.98, 3.98, 12.53], [-1.33, 3.98, 12.53], [2.65, 5.3, 12.79], [-0.0, 7.95, 14.44], [2.65, 5.3, 14.54], [-0.0, 7.95, 16.19], [-1.33, 1.33, 16.45], [1.33, 6.63, 16.45], [-3.98, 3.98, 16.45], [-1.33, 3.98, 16.45], [2.65, 5.3, 16.71], [-0.0, 7.95, 18.36], [2.65, 5.3, 18.46], [-0.0, 7.95, 20.11], [-1.33, 1.33, 20.37], [1.33, 6.63, 20.37], [-3.98, 3.98, 20.37], [-1.33, 3.98, 20.37], [2.65, 5.3, 20.63], [-0.0, 7.95, 22.28], [2.65, 5.3, 22.38], [-0.0, 7.95, 24.03], [-1.33, 1.33, 24.29], [1.33, 6.63, 24.29], [-3.98, 3.98, 24.29], [-1.33, 3.98, 24.29], [2.64, 5.32, 24.35], [-5.16, 2.65, 26.44], [2.55, 5.44, 26.29], [-5.26, 2.64, 28.19], [-0.98, 0.99, 28.26], [1.6, 6.85, 29.0], [-4.15, 4.17, 28.52], [-1.7, 3.61, 28.31], [2.77, 5.22, 28.07], [3.2, 4.95, 30.1], [-3.77, 5.48, 41.49], [-3.03, 3.04, 40.85], [-1.26, 4.81, 40.2], [-3.73, 5.52, 39.09], [-3.02, 3.04, 38.25], [-1.26, 4.81, 37.35], [-3.73, 5.51, 36.47], [-3.02, 3.04, 35.58], [-1.24, 4.83, 34.64], [-3.72, 5.5, 33.86], [-3.01, 3.05, 32.82], [-1.23, 4.89, 31.9], [-3.95, 5.58, 31.39], [-2.88, 3.16, 30.09], [-6.95, 8.66, 41.49], [-6.21, 6.22, 40.85], [-4.44, 7.99, 40.2], [-6.91, 8.7, 39.09], [-6.21, 6.22, 38.25], [-4.44, 7.99, 37.35], [-6.91, 8.69, 36.47], [-6.2, 6.22, 35.58], [-4.45, 7.99, 34.73], [-6.92, 8.71, 33.84], [-6.23, 6.22, 32.99], [-4.46, 7.99, 32.13], [-6.82, 8.63, 31.25], [-6.31, 6.27, 30.42], [-8.01, 4.42, 41.49], [-1.97, 7.28, 40.85], [-5.5, 3.75, 40.2], [-7.97, 4.46, 39.09], [-1.96, 7.28, 38.25], [-5.5, 3.75, 37.35], [-7.97, 4.45, 36.47], [-1.96, 7.28, 35.58], [-5.49, 3.72, 34.71], [-7.98, 4.43, 33.87], [-1.94, 7.25, 32.88], [-5.49, 3.69, 32.08], [-7.93, 4.22, 31.38], [-2.05, 7.31, 30.07], [0.47, 6.54, 41.49], [1.21, 4.1, 40.85], [2.98, 5.87, 40.2], [0.51, 6.58, 39.09], [1.22, 4.1, 38.25], [2.98, 5.87, 37.35], [0.51, 6.57, 36.47], [1.22, 4.1, 35.58], [2.99, 5.89, 34.66], [0.54, 6.58, 33.79], [1.23, 4.15, 32.92], [3.01, 5.92, 31.95], [0.53, 6.73, 31.01], [1.28, 4.16, 30.4], [-0.59, 2.3, 41.49], [-5.15, 10.46, 40.85], [-8.68, 6.93, 40.2], [-0.55, 2.33, 39.09], [-5.14, 10.47, 38.25], [-8.68, 6.93, 37.35], [-0.55, 2.33, 36.47], [-5.14, 10.46, 35.58], [-8.68, 6.92, 34.66], [-0.55, 2.36, 33.8], [-5.15, 10.48, 32.86], [-8.7, 6.92, 31.95], [-0.48, 2.42, 31.18], [-10.51, 5.28, 30.15]], "relaxed_positions_A": [[-5.3, 7.95, 6.51], [-5.3, 7.96, 8.2], [-1.35, 6.6, 8.47], [-3.95, 6.6, 8.47], [-3.96, 9.31, 8.46], [-6.66, 4.0, 8.46], [-2.65, 5.3, 8.89], [-5.31, 7.96, 10.52], [-2.65, 5.3, 10.6], [-5.3, 7.95, 12.27], [-1.33, 6.63, 12.53], [-3.98, 6.63, 12.53], [-3.98, 9.28, 12.53], [-6.63, 3.98, 12.53], [-2.65, 5.3, 12.79], [-5.3, 7.95, 14.44], [-2.65, 5.3, 14.54], [-5.3, 7.95, 16.19], [-1.33, 6.63, 16.45], [-3.98, 6.63, 16.45], [-3.98, 9.28, 16.45], [-6.63, 3.98, 16.45], [-2.65, 5.3, 16.71], [-5.3, 7.95, 18.36], [-2.65, 5.3, 18.46], [-5.3, 7.95, 20.11], [-1.33, 6.63, 20.37], [-3.98, 6.63, 20.37], [-3.98, 9.28, 20.37], [-6.63, 3.98, 20.37], [-2.65, 5.3, 20.63], [-5.3, 7.95, 22.28], [-2.65, 5.3, 22.38], [-5.3, 7.95, 24.03], [-1.33, 6.63, 24.29], [-3.98, 6.63, 24.29], [-3.98, 9.28, 24.29], [-6.63, 3.98, 24.29], [-2.66, 5.3, 24.35], [-5.19, 7.83, 26.23], [-2.71, 5.3, 26.24], [-5.25, 7.91, 27.97], [-0.96, 6.33, 28.07], [-3.59, 6.93, 28.37], [-4.36, 9.54, 28.42], [-6.82, 3.55, 28.35], [-2.51, 5.31, 28.04], [-2.33, 5.32, 30.08], [-0.0, 2.65, 6.51], [0.01, 2.65, 8.2], [-6.66, 6.6, 8.47], [-9.25, 6.6, 8.47], [1.35, 4.01, 8.46], [3.94, 4.0, 8.46], [-7.95, 5.3, 8.89], [-0.0, 2.66, 10.52], [-7.95, 5.3, 10.6], [0.0, 2.65, 12.27], [-6.63, 6.63, 12.53], [1.33, 1.33, 12.53], [1.33, 3.98, 12.53], [-6.63, 9.28, 12.53], [-7.95, 5.3, 12.79], [0.0, 2.65, 14.44], [-7.95, 5.3, 14.54], [0.0, 2.65, 16.19], [-6.63, 6.63, 16.45], [1.33, 1.33, 16.45], [1.33, 3.98, 16.45], [-6.63, 9.28, 16.45], [-7.95, 5.3, 16.71], [0.0, 2.65, 18.36], [-7.95, 5.3, 18.46], [0.0, 2.65, 20.11], [-6.63, 6.63, 20.37], [1.33, 1.33, 20.37], [1.33, 3.98, 20.37], [-6.63, 9.28, 20.37], [-7.95, 5.3, 20.63], [0.0, 2.65, 22.28], [-7.95, 5.3, 22.38], [0.0, 2.65, 24.03], [-6.63, 6.63, 24.29], [1.33, 1.33, 24.29], [1.33, 3.98, 24.29], [-6.63, 9.28, 24.29], [-7.95, 5.29, 24.53], [-0.08, 2.8, 26.2], [-7.87, 5.16, 26.36], [0.05, 2.59, 27.95], [-6.33, 6.35, 28.36], [-9.04, 6.86, 27.95], [1.08, 4.22, 28.35], [-6.85, 9.01, 27.92], [-7.99, 5.26, 28.34], [-8.52, 6.04, 30.13], [-0.0, 7.95, 6.51], [-5.3, 2.65, 8.2], [-1.35, 1.3, 8.47], [1.35, 6.6, 8.47], [-3.96, 4.01, 8.46], [-1.36, 4.0, 8.46], [2.66, 5.3, 8.89], [-5.31, 2.66, 10.52], [2.65, 5.3, 10.6], [0.0, 7.95, 12.27], [-1.33, 1.33, 12.53], [1.33, 6.63, 12.53], [-3.98, 3.98, 12.53], [-1.33, 3.98, 12.53], [2.65, 5.3, 12.79], [0.0, 7.95, 14.44], [2.65, 5.3, 14.54], [0.0, 7.95, 16.19], [-1.33, 1.33, 16.45], [1.33, 6.63, 16.45], [-3.98, 3.98, 16.45], [-1.33, 3.98, 16.45], [2.65, 5.3, 16.71], [0.0, 7.95, 18.36], [2.65, 5.3, 18.46], [0.0, 7.95, 20.11], [-1.33, 1.33, 20.37], [1.33, 6.63, 20.37], [-3.98, 3.98, 20.37], [-1.33, 3.98, 20.37], [2.65, 5.3, 20.63], [0.0, 7.95, 22.28], [2.65, 5.3, 22.38], [0.0, 7.95, 24.03], [-1.33, 1.33, 24.29], [1.33, 6.63, 24.29], [-3.98, 3.98, 24.29], [-1.33, 3.98, 24.29], [2.64, 5.31, 24.39], [-5.12, 2.64, 26.3], [2.54, 5.42, 26.28], [-5.19, 2.67, 28.05], [-0.98, 1.02, 28.18], [1.62, 6.9, 28.91], [-4.12, 4.18, 28.41], [-1.66, 3.63, 28.24], [2.77, 5.22, 28.09], [3.13, 5.04, 30.07], [-3.81, 5.6, 41.43], [-3.07, 3.16, 40.79], [-1.3, 4.93, 40.14], [-3.77, 5.63, 39.03], [-3.06, 3.16, 38.19], [-1.3, 4.93, 37.29], [-3.77, 5.63, 36.41], [-3.06, 3.16, 35.52], [-1.29, 4.94, 34.61], [-3.78, 5.62, 33.76], [-3.07, 3.17, 32.77], [-1.3, 5.0, 31.87], [-3.96, 5.7, 31.23], [-2.88, 3.23, 30.05], [-6.99, 8.78, 41.43], [-6.25, 6.34, 40.79], [-4.48, 8.11, 40.14], [-6.95, 8.82, 39.03], [-6.24, 6.34, 38.19], [-4.48, 8.11, 37.29], [-6.95, 8.81, 36.41], [-6.24, 6.34, 35.52], [-4.49, 8.1, 34.66], [-6.97, 8.82, 33.79], [-6.3, 6.32, 32.92], [-4.52, 8.08, 32.0], [-6.92, 8.73, 31.24], [-6.39, 6.37, 30.39], [-8.05, 4.54, 41.43], [-2.01, 7.4, 40.79], [-5.54, 3.87, 40.14], [-8.01, 4.57, 39.03], [-2.0, 7.4, 38.19], [-5.54, 3.87, 37.29], [-8.01, 4.57, 36.41], [-2.0, 7.4, 35.52], [-5.54, 3.85, 34.63], [-8.03, 4.54, 33.81], [-2.0, 7.39, 32.77], [-5.56, 3.83, 31.95], [-8.0, 4.41, 31.23], [-2.05, 7.53, 29.95], [0.43, 6.66, 41.43], [1.17, 4.22, 40.79], [2.94, 5.99, 40.14], [0.47, 6.69, 39.03], [1.18, 4.22, 38.19], [2.95, 5.99, 37.29], [0.47, 6.69, 36.41], [1.18, 4.22, 35.52], [2.95, 6.0, 34.62], [0.46, 6.71, 33.72], [1.16, 4.25, 32.88], [2.93, 6.02, 31.92], [0.43, 6.83, 30.95], [1.13, 4.27, 30.35], [-0.63, 2.42, 41.43], [-5.19, 10.58, 40.79], [-8.72, 7.05, 40.14], [-0.59, 2.45, 39.03], [-5.18, 10.58, 38.19], [-8.72, 7.05, 37.29], [-0.59, 2.45, 36.41], [-5.18, 10.58, 35.52], [-8.73, 7.05, 34.63], [-0.62, 2.47, 33.77], [-5.19, 10.59, 32.8], [-8.78, 7.04, 31.93], [-0.58, 2.5, 31.15], [-10.55, 5.34, 30.14]], "largest_force_eV_per_A": 0.057}, "notes_on_the_results": {"warnings": ["Alone, the slab of WO₃ carries a field, by which its bare levels were moved 0.13 eV.", "WO₃'s bare levels, and so the dipole, are those of its partly filled plane, and may be far from a real surface's. So may the line-up, where the crystals hardly bond.", "The Fermi level has reached r²SCAN's own conduction band, whose carriers hold it back, so the barriers are less sure. The edges are read just behind the relaxed atoms.", "A negative barrier's size isn't reliable, since the edges were corrected after the charge had settled, and the k-mesh misses the band's extremum. It means that there is little or no barrier, and that the other is about the gap."]}, "run_times": ["structure search with the learned potential PET-MAD and D3 (214 atoms): 638 s on 16 vCPUs (AMD EPYC).", "r²SCAN+rVV10 potentials and edges of a bulk crystal in our DFT code (8 atoms): 8 s on 16 vCPUs (Intel Xeon).", "HSE06 band edges of a bulk crystal in our DFT code (8 atoms): 5 s on 16 vCPUs (AMD EPYC).", "r²SCAN+rVV10 relaxation of a slab in our DFT code, 5 runs (70 to 214 atoms): 85 to 1,965 s each on 16 vCPUs (Intel Xeon).", "r²SCAN+rVV10 single point of a slab in our DFT code, 3 runs (144 to 214 atoms): 138 to 620 s each on 60 vCPUs (AMD EPYC, Intel Xeon).", "r²SCAN+rVV10 single point of a slab in our DFT code, 2 runs (70 atoms): 83 to 173 s each on 16 vCPUs (Intel Xeon)."]}